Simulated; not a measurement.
{"material": "P6/mmm YSi₂(11-20) on Fm-3m HgF₂(111)", "family": "metals on semiconductors and insulators", "design": {"substrate": "HgF2", "film": "YSi2 P6/mmm", "fit": 1}, "method": "One abrupt interface between two stoichiometric slabs in vacuum, at 0 K, with the film strained to the substrate. Indices are on the axes of each space group's standard setting. Each crystal was relaxed beforehand in r²SCAN+rVV10 in VASP. The learned potential PET-MAD ranked its faces and endings, and with D3 chose the arrangement, and but for magnetic metals and some other magnets set the film's thinning and inner displacements and each slab's far face, which DFT holds as they are. r²SCAN+rVV10 in our DFT code (PAW, 480 eV, dipole correction) relaxed up to 6 Å on each side of the interface, and the same atoms of each slab alone, for up to three pairs of endings. The values are those of the pair with the highest work of separation less the cost of its two cuts, which is the potential's less what the bare slabs gain in DFT. Band edges are those of the unstrained bulk crystals in HSE06, plus any spin–orbit shift from r²SCAN in VASP, lined up by the atoms' potentials in each slab's middle, and followed to the interface along any field there.", "check_against_measurements": {"summary": "The barriers were compared with published measurements on 249 pairs, whatever face was measured and with a pair's two barriers related by its measured gap, and were 0.45 eV off for electrons and 0.53 for holes (root mean square), with the largest misses on wide gaps. Their differences between two substrates under one metal beat predicting none, though for electrons only narrowly without the gaps of over 5 eV, but those between two metals on one substrate didn't: they were 0.44 eV off against 0.38, though 70% of those measured at 0.2 eV or more had the right sign. The works were compared with those of 62 pairs, mostly from liquid drops on ceramics or glass and then raised by 28% (the median by which the solid metals' calculated surface energies exceed their liquids' measured surface tensions), and were 0.76 J/m² too high on average, most of all on nitrides, SiC and diamond, and their differences were worse than predicting none (1.04 against 0.54 J/m²). The dipole is unchecked. Where two metals' barriers were calculated to differ by 0.65 eV or more, the measured difference was typically a third of that, so a ranking of metals is the calculation's, and may not hold in real contacts. The 25 electron barriers that were calculated at 0.6 eV or less, with 1.5 eV or more for holes, were 0.5 eV too low on average. About a fifth of the library was added after this comparison: most of its magnets, ordered alloys and semimetals, every crystal of over 24 atoms, and those with Pr, Nd or a noble gas. Eleven electron barriers with those metals, seven of them Cr's, were then 0.77 eV off, or 0.43 without Cr on BN, which was 2.2 eV too low. Three more were stopped unfinished.", "properties": {"electron barrier": {"bar": "missed, with an error in a change of substrate of 0.63 eV, against a bar of 0.40 and 1.31 for predicting no change", "least_change_taken_as_resolved": "0.65 eV"}, "hole barrier": {"bar": "missed, with an error in a change of substrate of 0.80 eV, against a bar of 0.40 and 1.71 for predicting no change", "least_change_taken_as_resolved": "0.8 eV"}}, "failed": {"a barrier's change between two metals on one substrate": "an error of 0.44 eV, against a bar of 0.40 and 0.38 for predicting no change", "work of separation": "an error in a change of 1.04 J/m², against a bar of 0.45 and 0.54 for predicting no change"}}, "known_limit": "Against measurements of liquid metals on crystals with a gap, this method's works of separation did worse than predicting no change. They are those of ideal, clean faces, and can be many times the measured ones, above all on diamond, SiC and nitrides. Our DFT code often warns that a k-mesh, which is shifted off Γ, lacks the crystal's symmetry. For 107 bulk crystals with that warning, the HSE06 gaps were within 0.1 eV of VASP's. Its effect on the slabs is untested.", "warnings": ["Nothing tests how far the two crystals would react in time, or whether this interface could be grown. Other faces, endings or oxygen contents can give very different values."], "caution": "Some of these results are doubtful; see the notes after them.", "substrate": {"formula": "HgF2", "space_group": "Fm-3m", "lattice_lengths_A": [5.54, 5.54, 5.54], "face": "(111)", "cells_in_the_ending": 1, "outer_planes_before_relaxing": "F, Hg at 0.8 Å, F at 1.6 Å", "on_the_relaxed_bare_face": "each element's outermost atom lies at a depth of 0.0 Å for F and 0.8 Å for Hg", "hse06_gap_eV": 2.48, "r2scan_rvv10_gap_without_spin_orbit_coupling_eV": 1.44, "spin_orbit_coupling_included": true, "bare_ionisation_energy_eV": 8.95, "bare_electron_affinity_eV": 6.47}, "film": {"formula": "YSi2", "space_group": "P6/mmm", "lattice_lengths_A": [4.067, 4.067, 3.975], "face": "(11-20)", "cells_in_the_ending": 1, "outer_planes_before_relaxing": "YSi₂, YSi₂ at 2.0 Å", "on_the_relaxed_bare_face": "each element's outermost atom lies at a depth of 0.0 Å for Si and 0.3 Å for Y", "note": "The lattice lengths are the unstrained crystal's, and the bare levels the strained film's.", "bare_work_function_eV": 3.78}, "fit": "1 cell of YSi₂(11-20) on 2 of HgF₂(111), with [0001] along [10-1], in 26.6 Å² and 60 atoms; the film is strained by −1.5% and −3.7% in the plane and +3.3% along its normal", "values": {"electron_barrier_eV": -0.17, "hole_barrier_eV": 2.65, "work_of_separation_J_per_m2": 1.93, "shortest_distance_across_A": 1.71, "interface_dipole_eV": -2.52}, "standard_errors": {"electron_barrier_eV": 0.2, "hole_barrier_eV": 0.2, "interface_dipole_eV": 0.2}, "definitions": {"electron_barrier_eV": "The substrate's conduction edge less the Fermi level.", "hole_barrier_eV": "The Fermi level less the substrate's valence edge.", "work_of_separation_J_per_m2": "The energy to part the interface into two relaxed slabs, with the film still strained.", "shortest_distance_across_A": "The shortest distance between an atom of the substrate and one of the film.", "interface_dipole_eV": "How far joining raises the film's levels against the substrate's, from where a common vacuum level puts them.", "standard_errors": "Rough allowances for tied endings, a field in a slab, charge in r²SCAN's bands or a semimetal's gap on the k-mesh. They aren't statistical, and leave out the method's own error."}, "search": ["the learned potential PET-MAD, with D3's dispersion, relaxed 32 placings, and has a work of separation of 2.04 J/m² for this one", "HgF₂ ends, before relaxing and in one cell of its face, in F, Hg at 0.8 Å, F at 1.6 Å", "YSi₂ ends, before relaxing and in one cell of its face, in YSi₂, YSi₂ at 2.0 Å"], "other_endings": [], "bonding": "shortest distance across 1.71 Å (Si–F, the film's atom first); contacts within 1.17 times their covalent radii and 0.7 Å of both atoms' shortest: Si–F 3.8 per nm² at 1.71 Å, Y–F 3.8 per nm² at 2.10 Å, Si–Hg 3.8 per nm² at 2.66 Å", "structure": {"cell_A": [[3.917, 0.0, 0.0], [0.0, 6.785, 0.0], [0.0, 0.0, 48.0]], "symbols": "F Hg F F Hg F F Hg F F Hg F F Hg F F Hg F F Hg F F Hg F F Hg F F Hg F F Hg F F Hg F F Hg F F Hg F Y Si Si Y Si Si Y Si Si Y Si Si Y Si Si Y Si Si", "substrate_atoms": 42, "positions_from_the_learned_potential_A": [[3.92, 2.27, 7.23], [3.91, 0.01, 7.99], [1.96, 1.14, 8.79], [3.91, 0.0, 10.43], [1.96, 1.13, 11.2], [3.92, 2.26, 12.0], [1.96, 1.13, 13.6], [0.0, 2.26, 14.4], [0.0, 0.0, 15.2], [0.0, 2.26, 16.8], [0.0, 0.0, 17.6], [1.96, 1.13, 18.4], [0.0, 0.0, 20.0], [1.96, 1.13, 20.8], [0.0, 2.26, 21.6], [1.96, 1.18, 23.28], [0.0, 2.29, 24.0], [0.0, 6.77, 24.62], [0.0, 2.28, 26.78], [0.0, 0.08, 26.85], [1.96, 0.76, 28.37], [1.96, 5.66, 7.23], [1.96, 3.4, 7.99], [3.91, 4.53, 8.79], [1.96, 3.39, 10.43], [3.92, 4.52, 11.2], [1.96, 5.65, 12.0], [0.0, 4.52, 13.6], [1.96, 5.65, 14.4], [1.96, 3.39, 15.2], [1.96, 5.65, 16.8], [1.96, 3.39, 17.6], [0.0, 4.52, 18.4], [1.96, 3.39, 20.0], [0.0, 4.52, 20.8], [1.96, 5.65, 21.6], [3.92, 4.48, 23.28], [1.96, 5.58, 23.93], [1.96, 3.31, 25.11], [1.96, 5.65, 26.4], [1.96, 3.46, 27.61], [0.0, 5.25, 28.42], [0.0, 1.65, 40.5], [1.96, 3.86, 40.76], [1.96, 6.22, 40.77], [0.0, 5.03, 38.64], [1.96, 0.47, 38.64], [1.96, 2.81, 38.64], [0.01, 1.64, 36.55], [1.97, 3.89, 36.57], [1.96, 6.18, 36.58], [0.01, 5.06, 34.52], [1.96, 0.53, 34.53], [1.96, 2.83, 34.46], [0.0, 1.72, 32.33], [1.96, 3.95, 32.38], [1.97, 6.32, 32.43], [0.01, 5.17, 30.54], [1.96, 0.53, 30.1], [1.96, 2.91, 30.23]], "relaxed_positions_A": [[3.92, 2.27, 7.23], [3.91, 0.01, 7.99], [1.96, 1.14, 8.79], [3.91, 0.0, 10.43], [1.96, 1.13, 11.2], [3.92, 2.26, 12.0], [1.96, 1.13, 13.6], [0.0, 2.26, 14.4], [0.0, 0.0, 15.2], [0.0, 2.26, 16.8], [0.0, 0.0, 17.6], [1.96, 1.13, 18.4], [0.0, 0.0, 20.0], [1.96, 1.13, 20.8], [0.0, 2.26, 21.6], [1.96, 1.18, 23.24], [0.0, 2.3, 24.02], [0.0, 6.77, 24.59], [0.0, 2.23, 26.62], [0.0, 0.07, 26.83], [1.96, 0.68, 28.43], [1.96, 5.66, 7.23], [1.96, 3.4, 7.99], [3.91, 4.53, 8.79], [1.96, 3.39, 10.43], [3.92, 4.52, 11.2], [1.96, 5.65, 12.0], [0.0, 4.52, 13.6], [1.96, 5.65, 14.4], [1.96, 3.39, 15.2], [1.96, 5.65, 16.8], [1.96, 3.39, 17.6], [0.0, 4.52, 18.4], [1.96, 3.39, 20.0], [0.0, 4.52, 20.8], [1.96, 5.65, 21.6], [3.92, 4.47, 23.22], [1.96, 5.57, 23.94], [1.96, 3.35, 25.03], [1.96, 5.65, 26.37], [1.96, 3.44, 27.59], [0.0, 5.27, 28.41], [0.0, 1.48, 40.52], [1.96, 3.69, 40.79], [1.96, 6.05, 40.79], [0.0, 4.87, 38.67], [1.96, 0.3, 38.67], [1.96, 2.65, 38.67], [0.0, 1.47, 36.57], [1.97, 3.72, 36.6], [1.96, 6.01, 36.6], [0.01, 5.03, 34.54], [1.96, 0.49, 34.58], [1.96, 2.82, 34.41], [0.0, 1.78, 32.35], [1.96, 4.01, 32.36], [1.96, 6.38, 32.42], [0.0, 5.22, 30.51], [1.96, 0.63, 30.13], [1.96, 3.0, 30.21]], "largest_force_eV_per_A": 0.039}, "notes_on_the_results": {"warnings": ["The Fermi level has reached r²SCAN's own conduction band, whose carriers hold it back, so the barriers are less sure. The edges are read just behind the relaxed atoms.", "A negative barrier's size isn't reliable, since the edges were corrected after the charge had settled, and the k-mesh misses the band's extremum. It means that there is little or no barrier, and that the other is about the gap."]}, "run_times": ["structure search with the learned potential PET-MAD and D3 (60 atoms): 227 s on 16 vCPUs (AMD EPYC).", "r²SCAN+rVV10 potentials and edges of a bulk crystal in our DFT code (3 atoms): 5 s on 16 vCPUs (AMD EPYC).", "HSE06 band edges of a bulk crystal in our DFT code (3 atoms): 7 s on 16 vCPUs (AMD EPYC).", "r²SCAN+rVV10 relaxation of a slab in our DFT code, 3 runs (18 to 60 atoms): 27 to 103 s each on 16 vCPUs (AMD EPYC, Intel Xeon).", "r²SCAN+rVV10 single point of a slab in our DFT code, 3 runs (18 to 60 atoms): 9 to 176 s each on 16 vCPUs (AMD EPYC, Intel Xeon)."]}